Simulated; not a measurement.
{"material": "perovskite BaTiO₃ with 4 Ca for Ba in 8 formula units, with its cations in a quasi-random order, stress-free", "wanted": "its energy against competing phases", "series": ["perovskite BaTiO₃ with n times 1 Ca for Ba, with its cations in a quasi-random order, stress-free: the share changes", "perovskite ATiO₃ with 4 Ca for A in 8 formula units, with its cations in a quasi-random order, stress-free: A changes", "perovskite BaTiO₃ with 4 M for Ba in 8 formula units, with its cations in a quasi-random order, stress-free: M changes", "perovskite BaMO₃ with 4 Ca for Ba in 8 formula units, with its cations in a quasi-random order, stress-free: M changes"], "method": "Plane-wave PAW DFT in VASP 6.6.1 (a patched build, r10), at 0 K and without spin, in a neutral periodic cell, Ba₄Ca₄Ti₈O₂₄. It has a cutoff of 600 eV, mostly the GW potentials, a correction for Pulay stress, and 8 k-points, moved a quarter of a step off Γ. Its cations' order is the one in that cell whose pair correlations are nearest to a random alloy's. The learned potential PET-MAD searched for distortions from 34 shaken starts, and PBEsol relaxed its lowest 2 minima and went on from the lowest. As the cell repeats, its added Ca atoms form an endless network of sites under 4 Å apart. Each functional relaxed the atoms and the lattice itself, and went on downhill wherever a vibration at Γ was unstable, alone or with a strain, whose stiffness was taken from the learned potential. So only distortions with this cell's period were tried. Each other phase has its own search and relaxations, in a cell and on a k-mesh of its own. HSE06's energies are for the r²SCAN+rVV10 structures, as PBEsol's on a fine k-mesh plus the hybrid's change from it on a coarse one.", "definitions": "A formula unit is that of the undoped host, BaTiO₃, with its share of any added or missing atoms. Energies have no zero-point or thermal part, and no surfaces. A cell's framework is the bonds of the cations on Ti's sites, up to 1.3 times each one's mean length. The cell counts as its phase while it keeps most of the ideal framework's bonds, gains few others, and keeps roughly its shape, so it may be tilted, distorted, or rebuilt around a dopant. Coordinations are Hoppe's effective ones. Other compounds of these elements, which weren't tried, may lie lower.", "known_errors": ["These energies have no check against measurements for such oxides.", "In four cases, finer k-meshes moved these energies by up to 1.5 meV per formula unit (6% of that difference), and HSE06's by up to 4 meV (1% of that one).", "A doped cell is one arrangement, and not an average over them. So the arrangement, and the cell's shape, can decide the sign of a change, and of a trend with the share.", "The learned potential slightly favours polar forms. Of the first 135 cells that were searched again from another seed, two ended lower, by 1 and 4 meV per formula unit. "], "a_formula_unit_could_split_into": {"perovskite BaTiO₃": 0.5, "perovskite CaTiO₃": 0.5}, "its energy over the compounds into which it could split, in meV per formula unit": {"r²SCAN+rVV10": 168.8, "PBEsol": 147.2, "LDA": 178.5, "HSE06": 132.6, "methods_agree_on_the_sign": "yes"}, "each_phase_in_r²SCAN+rVV10": {"perovskite": {"space_group": "Pmm2", "a_b_c_A": [4.063, 3.882, 3.866], "volume_per_formula_unit_A3": 60.98, "mean_bond_A_and_coordination": {"Ba": [2.788, 11.0], "Ca": [2.563, 8.7], "Ti": [1.928, 5.2]}, "framework's_bonds": {"ideal": 48, "lost": 0, "new": 0}, "largest_shift_from_an_ideal_site_A": 0.6, "HSE06_gap_eV": 3.52}, "perovskite BaTiO₃": {"space_group": "R3m", "a_b_c_A": [4.005, 4.005, 4.007], "volume_per_formula_unit_A3": 64.27, "mean_bond_A_and_coordination": {"Ba": [2.829, 11.9], "Ti": [1.952, 5.1]}, "framework's_bonds": {"ideal": 24, "lost": 0, "new": 0}, "largest_shift_from_an_ideal_site_A": 0.19, "HSE06_gap_eV": 3.87}, "perovskite CaTiO₃": {"space_group": "Pnma", "a_b_c_A": [3.813, 3.813, 3.802], "volume_per_formula_unit_A3": 55.25, "mean_bond_A_and_coordination": {"Ca": [2.462, 7.7], "Ti": [1.953, 6.0]}, "framework's_bonds": {"ideal": 24, "lost": 0, "new": 0}, "largest_shift_from_an_ideal_site_A": 0.44, "HSE06_gap_eV": 3.97}}, "run_times": ["a search with the learned potential PET-MAD, 3 runs (20 to 40 atoms): 81 to 275 s each on 16 vCPUs (AMD EPYC).", "PBEsol relaxation in VASP, 3 runs (40 atoms): 238 to 720 s each on 32 vCPUs (AMD EPYC).", "PBEsol forces on displaced atoms in VASP, 5 runs (40 atoms): 1,016 to 1,943 s each on 32 vCPUs (AMD EPYC, Intel Xeon).", "r²SCAN+rVV10 relaxation in VASP (40 atoms): 2,047 s on 32 vCPUs (AMD EPYC).", "PBEsol permittivity and Born charges by perturbation theory in VASP, 2 runs (40 atoms): 1,469 to 1,591 s each on 32 vCPUs (AMD EPYC).", "r²SCAN+rVV10 forces on displaced atoms in VASP, 4 runs (40 atoms): 964 to 1,727 s each on 32 vCPUs (AMD EPYC).", "r²SCAN+rVV10 relaxation under constant forces in VASP, 2 runs (40 atoms): 1,131 to 1,929 s each on 32 vCPUs (AMD EPYC, Intel Xeon).", "r²SCAN+rVV10 levels on a fine mesh in VASP (40 atoms): 1,176 s on 32 vCPUs (AMD EPYC).", "PBEsol relaxation under constant forces in VASP (40 atoms): 676 s on 32 vCPUs (AMD EPYC).", "PBEsol levels on a fine mesh in VASP, 2 runs (40 atoms): 589 to 720 s each on 32 vCPUs (AMD EPYC).", "LDA relaxation in VASP (40 atoms): 422 s on 32 vCPUs (Intel Xeon).", "LDA forces on displaced atoms in VASP, 2 runs (40 atoms): 353 to 1,290 s each on 32 vCPUs (AMD EPYC).", "LDA permittivity and Born charges by perturbation theory in VASP (40 atoms): 1,748 s on 32 vCPUs (AMD EPYC).", "LDA relaxation under constant forces in VASP (40 atoms): 888 s on 32 vCPUs (AMD EPYC).", "LDA levels on a fine mesh in VASP (40 atoms): 459 s on 32 vCPUs (Intel Xeon).", "HSE06 single point in VASP, 3 runs (20 to 40 atoms): 410 to 1,038 s each on 32 vCPUs (AMD EPYC).", "dielectric-dependent hybrid single point in VASP (40 atoms): 1,252 s on 32 vCPUs (Intel Xeon).", "PBEsol relaxation in VASP, 6 runs (20 atoms): 103 to 265 s each on 16 vCPUs (AMD EPYC, Intel Xeon).", "PBEsol forces on displaced atoms in VASP, 4 runs (20 atoms): 582 to 845 s each on 16 vCPUs (AMD EPYC).", "r²SCAN+rVV10 relaxation in VASP, 2 runs (20 atoms): 628 to 630 s each on 16 vCPUs (AMD EPYC).", "PBEsol permittivity and Born charges by perturbation theory in VASP, 2 runs (20 atoms): 872 to 1,120 s each on 16 vCPUs (AMD EPYC, Intel Xeon).", "r²SCAN+rVV10 forces on displaced atoms in VASP, 5 runs (20 atoms): 498 to 1,066 s each on 16 vCPUs (AMD EPYC, Intel Xeon).", "LDA relaxation in VASP, 2 runs (20 atoms): 141 to 174 s each on 16 vCPUs (AMD EPYC, Intel Xeon).", "LDA forces on displaced atoms in VASP, 3 runs (20 atoms): 151 to 623 s each on 16 vCPUs (AMD EPYC).", "PBEsol levels on a fine mesh in VASP, 2 runs (20 atoms): 107 to 291 s each on 16 vCPUs (AMD EPYC, Intel Xeon)."]}